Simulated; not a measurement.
{"property": "ideal shear strength", "host": "WC", "host_structure": "WC-type", "load": "shear on (1 1 -2 2) along [-1 -1 2 3]", "series": ["Ideal strengths of WC-type WC", "The ideal strength of WC-type crystals in shear on (1 1 -2 2) along [-1 -1 2 3]"], "definition": "The crystal's (1 1 -2 2) planes, whose normal is z, are sheared evenly towards [-1 -1 2 3], which is x, with its atoms and the other five stresses relaxed. The ideal strength is the first peak of the true stress against the engineering strain, along a path that keeps the cell's periodicity and the symmetry that the load leaves. It is an upper bound for a crystal with no defects, and real ones usually fail far below it.", "method": "r²SCAN, PBEsol and RPBE each relaxed the crystal and followed its own path, in VASP 6.6.1 (a patched build), in a cell of 2 atoms with 9,261 k-points and Methfessel–Paxton smearing of 0.2 eV. All values are from plane waves to 600 eV and the PAW datasets W_sv_GW and C_GW_new. Stresses were corrected for the basis's Pulay stress. An optimiser of ours relaxed whatever the load's symmetry leaves free, until what was left should change the stress by about 1% or 0.02 GPa, though a point, even the peak, can be some 6% high where the crystal is about to give way. The highest point was then nudged, within that symmetry, and relaxed again more tightly. A fall of under 2% or 0.12 GPa isn't counted as a peak. The peak is the highest calculated point, so its strain can be off by half a step, and its stress can be about 2% low. The runs had no spin, and at the highest stress a start from parallel moments found no lower state. r²SCAN's path was tested near its highest stress, and further back if it was unstable there. The test took the phonons by finite displacements (Phonopy), at the 8 wavevectors of a supercell of 16 atoms with 375 k-points, and long waves in every direction from the elastic constants under that stress. It misses instabilities at other wavevectors, and any that has healed by that strain. Wavevectors are in the conventional cell's reciprocal vectors. There is no spin–orbit coupling, zero-point motion or temperature.", "known_errors": "On the cases calculated so far, the main method missed its check against published measurements, most of them taken from abstracts or at second hand: a crystal's lowest limit in shear differed from the stress at an indenter's first pop-in by 38% (1.9 GPa) at the median of 22 crystals, and was the higher in 12, and the order was right in 83% of the pairs whose measurements differ by over 30%. In a sample of cases, a finer k-mesh with less smearing moved most peaks by under 1%, but several metals' by up to 7%. Where a curve pauses, the mesh can also decide whether that pause counts as the first peak, and so change the value severalfold. Single points in a second code, our DFT code, on the same structures gave most peak stresses within 2%, and all over 1 GPa within 6%. A metal's first slope is less certain than its peak. ", "peak_stress_GPa": {"r2SCAN": 78.0, "PBEsol": 76.7, "RPBE": 71.5}, "agreement": "The methods span 6.5 GPa, or 9% of their mean size.", "strain_at_the_peak_percent": {"r2SCAN": 28.0, "PBEsol": 28.0, "RPBE": 28.0}, "how_the_path_ends": {"r2SCAN, PBEsol and RPBE": "The stress passes through a smooth peak."}, "earlier_instability": "In r²SCAN no tested phonon or long wave is clearly unstable at a strain of 24.5%, where the stress is 97% of its highest.", "peak_stress_over_modulus_under_this_load_r2SCAN": 0.235, "unstrained_crystal": {"space_group": "P-6m2 (187)", "conventional_cell_to_which_the_indices_refer": {"r2SCAN": {"a_ang": 2.912, "c_ang": 2.836, "gamma": 120.0}, "PBEsol": {"a_ang": 2.899, "c_ang": 2.828, "gamma": 120.0}, "RPBE": {"a_ang": 2.933, "c_ang": 2.857, "gamma": 120.0}}, "modulus_under_this_load_from_the_elastic_constants_r2SCAN_GPa": 332, "the_same_from_a_parabola_through_the_path's_first_three_points_r2SCAN_GPa": 332, "structure_r2SCAN": {"cell_ang": [[-1.043, 2.522, 1.016], [-1.043, -2.522, 1.016], [1.978, 0.0, 2.031]], "atoms_ang": ["W 0.000 0.000 0.000", "C -0.054 -0.841 2.031"]}}, "path_r2SCAN": {"columns": ["strain_percent", "stress_GPa", "energy_meV_per_atom", "volume_change_percent", "strain_along_z_percent", "the_W–C_bond_that_stretches_most_ang"], "rows": ["0.0 | 0.0 | 0.0 | 0.0 | 0.0 | 2.199", "1.4 | 4.72 | 2.1 | -0.1 | -0.1 | 2.198", "3.5 | 12.1 | 13.6 | -0.2 | -0.2 | 2.198", "7.0 | 24.6 | 55.5 | -0.3 | -0.2 | 2.201", "10.5 | 36.9 | 125.8 | -0.2 | -0.1 | 2.21", "14.0 | 49.0 | 224.0 | 0.0 | 0.3 | 2.223", "17.5 | 60.2 | 349.3 | 0.3 | 1.0 | 2.244", "21.0 | 69.7 | 499.0 | 0.9 | 1.9 | 2.272", "24.5 | 75.9 | 668.9 | 1.6 | 3.2 | 2.308", "28.0 | 78.0 | 852.7 | 2.6 | 4.8 | 2.359", "31.5 | 76.3 | 1038.8 | 3.8 | 6.8 | 2.414"]}, "tests_of_stability_r2SCAN": {"columns": ["strain_percent", "lowest_phonon", "stiffness_of_the_softest_long_wave_GPa"], "rows": ["24.5 | 3.28 THz at q = (0, 0.5, 0.5) | 85.9"]}, "path_PBEsol_strain_percent_and_stress_GPa": "0.0 0.01; 1.4 4.58; 3.5 11.7; 7.0 23.8; 10.5 35.7; 14.0 47.5; 17.5 58.6; 21.0 67.9; 24.5 74.2; 28.0 76.7; 31.5 76.0; 35.0 65.9", "path_RPBE_strain_percent_and_stress_GPa": "0.0 0.0; 1.4 4.32; 3.5 11.0; 7.0 22.5; 10.5 33.8; 14.0 44.8; 17.5 55.1; 21.0 63.8; 24.5 69.5; 28.0 71.5; 31.5 70.0", "at_the_highest_stress_r2SCAN": {"space_group": "C2 (5)", "stresses_xx_yy_zz_yz_xz_xy_GPa_tension_positive": [0.02, -0.03, -0.1, 0.0, 78.0, 0.0], "bonds_in_the_cell_with_their_lengths_unstrained_and_here_ang": ["2 W–C: 2.20 to 2.36", "2 W–C: 2.20 to 2.34", "2 W–C: 2.20 to 2.16"], "structure": {"cell_ang": [[-0.728, 2.542, 1.065], [-0.728, -2.542, 1.065], [2.489, 0.0, 2.13]], "atoms_ang": ["W 0.000 0.012 0.000", "C 0.517 -0.860 2.130"]}}, "run_times": ["r²SCAN relaxation of the crystal, in VASP (2 atoms): 256 s on 16 vCPUs (AMD EPYC).", "r²SCAN relaxations along the path, in VASP, 2 runs (2 atoms): 1,102 to 1,227 s each on 16 vCPUs (AMD EPYC).", "r²SCAN single point at the peak, and a trial of moments, in VASP (2 atoms): 471 s on 16 vCPUs (Intel Xeon).", "r²SCAN phonons and stiffness of the unstrained crystal, in VASP (32 atoms): 1,684 s on 32 vCPUs (Intel Xeon).", "r²SCAN phonons and stiffness of the strained crystal, in VASP (16 atoms): 3,128 s on 32 vCPUs (AMD EPYC).", "PBEsol relaxation of the crystal, in VASP (2 atoms): 64 s on 16 vCPUs (AMD EPYC).", "PBEsol relaxations along the path, in VASP (2 atoms): 855 s on 16 vCPUs (Intel Xeon).", "RPBE relaxation of the crystal, in VASP (2 atoms): 47 s on 16 vCPUs (AMD EPYC).", "RPBE relaxations along the path, in VASP (2 atoms): 991 s on 16 vCPUs (AMD EPYC)."]}